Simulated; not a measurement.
{"property": "nucleation of a metal on a surface: a small cluster, flat against heaped", "metal": "Sn", "atoms": 6, "substrate": "bare TiN(100)", "series": ["Sn clusters on bare TiN(100), by the number of atoms", "Clusters of 6 atoms on bare TiN(100), by the metal", "Clusters of 6 Sn atoms, by the substrate"], "slab": "The slab was cut from the bulk crystal, with 4 atomic layers. The lowest 2 are held at the bulk's places. Its cell has 104 atoms. ", "method": "Plane-wave PAW DFT, with a dipole correction, a 3×3 k-mesh and 0.15 eV of Gaussian smearing, from which the energies are extrapolated to none. r²SCAN+rVV10 (cutoff 510 eV) chose the structures. RPBE (510 eV) and PBEsol (510 eV) relaxed those again wherever they give a value, with no wider search. All are on r²SCAN+rVV10's lattice. In the DFT code each final energy had a search for lower electronic states with collinear spins, which doesn't try every magnetic order. There is no spin–orbit, zero-point or thermal term, and no vibrations were calculated. The free atom is in each method's lowest state, which needn't be the real atom's.", "search": "The learned potentials PET-MAD-S v1.6.0 and PET-OMat-S v1.0.0 (with D3) and a third one relaxed 490 random, grown and altered starts, and any that split or came within 4.3 Å of its periodic image was dropped. r²SCAN+rVV10 at 450 eV on a 2×2 k-mesh shifted off Γ began to relax 21 of their low structures, and went on with 8, of which 4 had the full settings. A potential also chose some of the relaxations' steps, but every structure here ends on DFT's own forces (at most 0.06 eV/Å, or 0.08 in the other relaxed methods).", "definitions": "A cluster is heaped if an atom sits on top of others, or stands over 1.2 Å above one and clearly further from the slab, so an upright one counts. Any other is called flat, and can be tilted, puckered or even three-dimensional. Either may be a saddle. One under which a bond of the slab has parted counts apart, as reacted. Reactions, alloying and defects weren't searched for. But for their difference, the energies are of the lower of flat and heaped, and a positive binding is a gain.", "known_errors": "This method missed our own marks against measurements. In r²SCAN+rVV10, dimers' binding on metals had a median error of 47% (0.09 eV; always guessing the measured median gives 34%), too strong in 6 of 14, with the right sign in 10 of 11 changes over 0.1 eV. Lone atoms' binding, nearly all on metals, had a median error of 26% (0.53 eV; always guessing the measured median gives 15%), too strong in 21 of 26, with the right sign in 48 of 62 changes over 0.1 eV. Whether the flat cluster of six is the lower gave the observed wetting in 50 of 59 pairs, and wrongly said 'wets' in 9 and 'does not wet' in 0, while guessing that metals alone are wetted gets 50. No nitride, silica or passivated face was among these. A search of twice the effort from another seed, on 25 random pairs of this sort, ended over 0.1 eV lower for 8 of 129 structures and as much higher for 1 (by at most 1.2 eV, or 11% of that one's binding against free atoms). It found 6 forms that the first hadn't, and missed 3. With a denser mesh (and a metal one layer thicker) or a wider sheet, the binding per atom of 12 clusters of four against free atoms moved by at most 0.09 eV (2%). Heaped less flat moved by at most 0.11 eV (10% of its mean size), but for one case whose new search missed the lowest heap, by 2.0 eV.", "doubts": ["Some of these results are doubtful; see the notes after them."], "energies_eV": {"heaped less flat, for the whole cluster (positive if flat is lower)": {"r²SCAN+rVV10": -0.2, "RPBE": -0.61, "PBEsol": -0.06}, "binding per atom, against lone adatoms": {"r²SCAN+rVV10": 0.21, "RPBE": 0.42, "PBEsol": 0.31}, "binding of the last atom, against a lone adatom": {"r²SCAN+rVV10": 0.3, "RPBE": 0.26, "PBEsol": 0.29}, "binding per atom, against free atoms": {"r²SCAN+rVV10": 3.22, "RPBE": 2.52, "PBEsol": 3.31}, "binding against two clusters, of 4 and 2 atoms": {"r²SCAN+rVV10": 0.03, "RPBE": 0.74, "PBEsol": -0.05}, "binding against two clusters, of 3 and 3 atoms": {"r²SCAN+rVV10": 0.1, "RPBE": 0.48, "PBEsol": 0.32}}, "agreement_on_the_sign": {"heaped less flat, for the whole cluster (positive if flat is lower)": "all 3 methods agree", "binding per atom, against lone adatoms": "all 3 methods agree"}, "structures_in_r²SCAN+rVV10": {"surface_cell_ang": [[10.77, 0.0], [0.0, 10.77]], "flat": {"shape": "planar", "raised_atoms": 0, "distances_between_neighbours_ang": [3.13, 3.13, 3.13, 3.14, 3.15, 3.15, 3.18, 3.26, 3.29], "each_atom's_nearest_in_the_slab_ang": ["N 2.28", "Ti 3.11, N 3.18, Ti 3.24, N 3.31", "N 2.44", "N 2.28", "Ti 3.11, N 3.20, Ti 3.23, N 3.31", "N 2.28"], "heights_over_the_clean_slab's_highest_atom_but_H_ang": [2.23, 2.76, 2.45, 2.22, 2.76, 2.24], "largest_move_of_a_slab_atom_but_H_ang": 0.14, "bader_charge_e": -0.05, "atoms'_Hirshfeld_moments_muB": [0.0, 0.0, 0.0, 0.0, 0.0, 0.0], "moment_of_the_cell_muB": 0.0, "work_function_eV": 4.14, "binding_within_the_cluster_lifted_off_and_frozen_eV": 12.54, "binding_of_that_frozen_cluster_to_the_slab_eV": 6.57, "distance_to_its_periodic_image_ang": 4.4, "atoms_from_its_middle_ang": ["Sn -3.26 -1.59 -0.21", "Sn -0.16 -1.81 0.31", "Sn -1.51 1.01 0.01", "Sn 0.24 3.59 -0.22", "Sn 1.61 0.83 0.32", "Sn 3.08 -2.03 -0.21"], "nearest_slab_atoms_ang": ["N 3.34 -2.23 -2.46", "N 0.02 3.56 -2.49", "N -3.29 -1.40 -2.48", "N -1.62 1.08 -2.44", "Ti 2.91 -0.09 -2.49", "Ti 1.21 -2.64 -2.50", "Ti 2.15 3.98 -2.56", "Ti -2.87 -3.53 -2.56", "Ti -1.18 -1.02 -2.51", "Ti 0.48 1.46 -2.51", "Ti -5.38 -1.81 -2.54", "N -0.82 -3.10 -2.52", "Ti -0.38 5.67 -2.57", "N 2.55 1.95 -2.53", "Ti -3.73 0.70 -2.53", "Ti -2.08 3.19 -2.54", "N 0.86 -0.57 -2.58", "Ti 3.75 -4.33 -2.57"]}, "heaped": {"shape": "three-dimensional", "raised_atoms": 1, "distances_between_neighbours_ang": [2.94, 2.94, 2.96, 3.02, 3.02, 3.05, 3.05, 3.12, 3.13, 3.27], "each_atom's_nearest_in_the_slab_ang": ["Ti 3.13, N 3.15, Ti 3.37, N 3.46", "N 2.80, Ti 3.16", "N 2.53", "N 2.52", "Ti 3.12, N 3.14, Ti 3.38, N 3.46", "Ti 4.60"], "heights_over_the_clean_slab's_highest_atom_but_H_ang": [2.83, 2.67, 2.42, 2.41, 2.83, 4.47], "largest_move_of_a_slab_atom_but_H_ang": 0.14, "bader_charge_e": -0.69, "atoms'_Hirshfeld_moments_muB": [0.0, 0.0, 0.0, 0.0, 0.0, 0.0], "moment_of_the_cell_muB": 0.0, "work_function_eV": 4.51, "binding_within_the_cluster_lifted_off_and_frozen_eV": 14.26, "binding_of_that_frozen_cluster_to_the_slab_eV": 5.05, "distance_to_its_periodic_image_ang": 5.8, "atoms_from_its_middle_ang": ["Sn -1.80 -1.86 -0.11", "Sn 2.65 0.51 -0.27", "Sn 1.19 -2.02 -0.52", "Sn 0.34 2.32 -0.53", "Sn -2.36 1.05 -0.11", "Sn -0.02 0.00 1.53"], "nearest_slab_atoms_ang": ["N 0.60 2.28 -3.04", "N 1.44 -1.88 -3.04", "N 3.11 0.62 -3.03", "Ti -0.65 -2.30 -2.99", "Ti -1.49 1.86 -2.99", "N -3.56 1.45 -2.99", "N -2.73 -2.72 -2.99", "Ti 1.00 0.19 -2.95", "Ti 0.18 4.35 -3.03", "Ti 1.84 -3.96 -3.03", "Ti -3.10 -0.62 -2.96"]}}, "lone_adatom": {"binding_against_the_free_atom_eV": {"r²SCAN+rVV10": 3.01, "RPBE": 2.1, "PBEsol": 3.0}, "in_r²SCAN+rVV10": {"each_atom's_nearest_in_the_slab_ang": ["N 2.18"], "heights_over_the_clean_slab's_highest_atom_but_H_ang": [2.06], "largest_move_of_a_slab_atom_but_H_ang": 0.12, "bader_charge_e": -0.22, "atoms'_Hirshfeld_moments_muB": [0.0], "moment_of_the_cell_muB": 0.0, "work_function_eV": 3.44}}, "free_atom's_unpaired_electrons": {"r²SCAN+rVV10": 2.0, "RPBE": 2.0, "PBEsol": 2.0}, "clean_slab_in_r²SCAN+rVV10": {"work_function_eV": 2.77}, "other_runs": "Those of the lone adatom, the clean slab and the other references are in this pair's record of two atoms, and each smaller cluster's in its own.", "notes_on_the_results": {"doubts": ["With 5 and 6 Sn a learned potential gave a lower structure that came too near its periodic image, such as an endless chain, so a larger cell may hold a lower and longer shape.", "The program questioned the state or energy of the heaped cluster of 5 in RPBE (density_in_vacuum) and the free atom in PBEsol (fractionally_occupied_shell)."]}, "run_times": ["relaxations with a learned potential, and not DFT, 5 runs (110 atoms): 1 to 23 s each on one shared H100.", "search for a cluster's structures on the learned potential PET-MAD-S v1.6.0 (110 atoms): 460 s on 8 vCPUs (AMD EPYC).", "search for a cluster's structures on the learned potential PET-OMat-S v1.0.0 (110 atoms): 331 s on 8 vCPUs (AMD EPYC).", "r²SCAN+rVV10 points of a first look at a cluster, in the DFT code, 9 runs (110 atoms): 112 to 185 s each on 8 vCPUs (AMD EPYC 9755).", "r²SCAN+rVV10 points of a first look at a cluster (first steps chosen on PET-MAD-S v1.6.0, corrected to them), in the DFT code, 7 runs (110 atoms): 125 to 198 s each on 8 vCPUs (AMD EPYC 9755).", "r²SCAN+rVV10 points of a first look at a cluster (first steps chosen on PET-OMat-S v1.0.0, corrected to them), in the DFT code, 5 runs (110 atoms): 126 to 233 s each on 8 vCPUs (AMD EPYC 9755).", "r²SCAN+rVV10 points that relax a cluster (first steps chosen on PET-MAD-S v1.6.0, corrected to them), in the DFT code, 2 runs (110 atoms): 248 to 258 s each on 8 vCPUs (AMD EPYC 9755).", "r²SCAN+rVV10 points that relax a cluster (first steps chosen on PET-OMat-S v1.0.0, corrected to them), in the DFT code (110 atoms): 305 s on 8 vCPUs (AMD EPYC 9755).", "r²SCAN+rVV10 points that relax a cluster, with the search for lower states, in the DFT code, 3 runs (110 atoms): 445 to 1,058 s each on 32 vCPUs (AMD EPYC, AMD EPYC 9755).", "r²SCAN+rVV10 points that relax a cluster, with the search for lower states (first steps chosen on PET-OMat-S v1.0.0, corrected to them), in the DFT code (110 atoms): 717 s on 32 vCPUs (AMD EPYC).", "RPBE points that relax a cluster, with the search for lower states, in the DFT code (110 atoms): 734 s on 32 vCPUs (Intel Xeon).", "PBEsol points that relax a cluster, with the search for lower states, in the DFT code (110 atoms): 425 s on 32 vCPUs (AMD EPYC 9755).", "r²SCAN+rVV10 single points of a cluster lifted off its slab, with the search for lower states, in the DFT code, 2 runs (6 atoms): 214 to 246 s each on 8 vCPUs (AMD EPYC 9755, Intel Xeon).", "RPBE points that relax a cluster, with the search for lower states (first steps chosen on PET-OMat-S v1.0.0, corrected to them), in the DFT code (110 atoms): 797 s on 32 vCPUs (AMD EPYC 9755).", "PBEsol points that relax a cluster, with the search for lower states (first steps chosen on PET-OMat-S v1.0.0, corrected to them), in the DFT code (110 atoms): 740 s on 32 vCPUs (AMD EPYC 9755)."]}